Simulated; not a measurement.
{"formula": "Ba8In3", "space_group": "P-1", "property": "Bader charges", "method": {"name": "r²SCAN, with Bader's analysis of the density", "program": "our DFT code", "known_error": "In our tests on over 100 crystals, our DFT code's and VASP's mean charges of an element differed by 0.01 e in the median, and by about 0.3 e at most, in perchlorates, where our DFT code's match a calculation with all the electrons."}, "notes": ["Sites are numbered by element in the order of the structure's list, and are given only where an element's atoms differ by 0.05 e or more.", "A Bader charge is not an oxidation state: in a salt it's usually smaller, and in an alloy it also counts how the atoms share the space.", "Our own script averages the atoms' charges, and gives any maximum of the density on a bond between two like atoms of a non-metal or metalloid to those atoms.", "Electrons between the atoms, as in an electride, count as an atom's unless the density has a maximum there."], "caution": "The crystal's structure or ground state is in some doubt; see the notes after the results.", "structure": {"cell": {"a": 10.76, "b": 10.76, "c": 10.846, "alpha": 70.13, "beta": 79.34, "gamma": 60.11}, "sites": [["Ba", "2i", 0.0207, 0.0978, 0.6474], ["Ba", "2i", 0.0495, 0.6212, 0.1121], ["Ba", "2i", 0.1252, 0.645, 0.6994], ["Ba", "2i", 0.2937, 0.0047, 0.1111], ["Ba", "2i", 0.3315, 0.2095, 0.7019], ["Ba", "2i", 0.3328, 0.2038, 0.3495], ["Ba", "2i", 0.3469, 0.7309, 0.8956], ["Ba", "2i", 0.403, 0.5634, 0.3336], ["In", "1a", 0, 0, 0], ["In", "1g", 0, 0.5, 0.5], ["In", "2i", 0.3403, 0.8338, 0.5027], ["In", "2i", 0.3387, 0.3386, 0.97]], "relaxed_in": "r²SCAN", "starting_structure": "a guess, made by putting other elements into another crystal's structure, and relaxing or resizing it with learned potentials"}, "values": {"mean_charges_e": {"Ba": 0.88, "In": -2.34}, "charges_of_unlike_sites_e": {"Ba1": 0.93, "Ba2": 0.91, "Ba3": 0.77, "Ba4": 0.93, "Ba5": 0.8, "Ba6": 0.91, "Ba7": 0.92, "Ba8": 0.84, "In1": -2.49, "In2": -2.3, "In3": -2.28, "In4": -2.33}, "mean_basin_volumes_Å3": {"Ba": 38.7, "In": 67.3}}, "ground_state": {"method": "r²SCAN", "program": "our DFT code", "energy_above_hull_meV_per_atom": 7, "magnetic_order": "ferromagnetic", "kind_of_order_is_decided_in_this_method": false}, "notes_on_the_results": {"notes": ["The remaining notes are on the crystal's structure and ground state.", "The magnetic order is undecided, since the lowest states are too close to rank with confidence. DFT often gives a metal weak moments that the real one lacks, so this one's may not be real."]}, "run_times": {"this_property": ["Our DFT code, r²SCAN single point with Bader charges (22 atoms, 100 k-points, spin-polarised): 5.3 min on 16 vCPUs (AMD EPYC)."]}}